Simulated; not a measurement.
{"series": "Pairs of an interstitial N with a defect on a site of Al in wurtzite AlN, at the charge -2", "what_changes": "the partner", "about": "These values are gathered from the members' own records, and the series may have further members that aren't given here. A pair of members is compared in the methods that have both. The methods disagree on it if two put it in opposite orders, each by more than any stated margin, and it's otherwise too close to tell if one is within that margin. Signs are counted likewise. A percentage is null where the mean size is within the margin. Agreement between methods doesn't show that they're right.", "quantities": [{"quantity": "the relaxation volume with the Fermi level tied to the valence band's edge, in Å³", "methods_and_checks": ["Plane-wave PAW DFT, from supercells' stresses, with each method on its own lattice. Against measurements, and as a share of their mean size, HSE06 missed the volumes of 12 dopants in Si, Ge, GaAs and diamond by 20% on average, the pressure shifts of 16 levels in Si, Ge, GaAs and InP by 19%, and the traceless dipoles of 6 defects in Si and diamond by 26%, with every clear sign right. Most of those levels' shifts are largely the band's own. No other host was checked, and so no oxide or nitride."], "members": [{"member": "Ge on a site of Al", "HSE06": 14.2, "DD-r²SCAN": 14.0, "r²SCAN": 14.3}, {"member": "Hf on a site of Al", "HSE06": 17.3, "DD-r²SCAN": 17.3, "r²SCAN": 17.2}, {"member": "Zr on a site of Al", "HSE06": 17.6, "DD-r²SCAN": 17.8, "r²SCAN": 17.9}], "agreement": {"margin": 0.7, "all methods": {"on_each_member's_sign": {"agree": 3, "disagree": 0}, "on_each_pair's_order": {"agree": 2, "disagree": 0, "too_close_to_tell": 1}}, "DD-r²SCAN against HSE06": {"on_each_member's_sign": {"agree": 3, "disagree": 0}, "on_each_pair's_order": {"agree": 2, "disagree": 0, "too_close_to_tell": 1}, "mean_difference": 0.0, "mean_absolute_difference_as_percent_of_the_mean_size": 0.8, "mean_absolute_difference_in_changes_between_members_as_percent_of_their_mean_size": 11.8}, "r²SCAN against HSE06": {"on_each_member's_sign": {"agree": 3, "disagree": 0}, "on_each_pair's_order": {"agree": 2, "disagree": 0, "too_close_to_tell": 1}, "mean_difference": 0.1, "mean_absolute_difference_as_percent_of_the_mean_size": 1.0, "mean_absolute_difference_in_changes_between_members_as_percent_of_their_mean_size": 11.8}}}]}